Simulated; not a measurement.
{"property": "how strain changes a point defect's energies", "host": "α-quartz", "formula": "SiO2", "defect": "Zr on a site of Si paired with a vacancy of O", "symbol": "Zr_Si–v_O", "method": "Plane-wave PAW DFT, in a supercell of 144 sites with one k-point away from Γ, Gaussian smearing of 0.01 eV and no symmetry, at 0 K and without vibrations, dispersion or spin–orbit coupling. Each charge starts from its own lowest site, structure and spin, which a search of many sites, rebonded shapes and random moves had found in r²SCAN and HSE06, without strain and with an older build. HSE06 relaxed the atoms to 0.005 eV/Å without strain, and to 0.01 at each strain of the series. DD-r²SCAN and r²SCAN each moved the atoms again, without strain. Each method has its own lattice and elastic constants, and its cutoff's middle is 510 eV in HSE06, 570 eV in DD-r²SCAN and 570 eV in r²SCAN. DD-r²SCAN is a dielectric-dependent global hybrid on r²SCAN, whose 41.7% of exact exchange is the inverse of r²SCAN's optical permittivity. G₀W₀ gives only the slope of the host's gap, on r²SCAN's orbitals and lattice and among 4×4×2 k-points, and warned that its gap or screening isn't converged. Each relaxed cell was searched for lower electronic states, with an open shell's net spin held. A strained one starts from the unstrained structure and magnetic order, so another form may come lower under strain. Dipoles come from the stress less the perfect supercell's, averaged over the defect's own symmetry. Charged formation energies have Kumagai and Oba's correction, with r²SCAN's static permittivity and its slope in the strain. Their dipoles take the band edge's own slope, in place of the program's estimated offset.", "known_error": "Against measurements, and as a share of their mean size, HSE06 missed the volumes of 12 dopants in Si, Ge, GaAs and diamond by 20% on average, the pressure shifts of 16 levels in Si, Ge, GaAs and InP by 19%, and the traceless dipoles of 6 defects in Si and diamond by 26%, with every clear sign right. Most of those levels' shifts are largely the band's own. No other host was checked, and so no oxide or nitride.", "definitions": "Strain and stress are positive in tension. The conventional cell's a lies along x and its b in the plane of x and y, and tensors are listed as xx, yy, zz, yz, xz and xy. The elastic dipole is minus the formation energy's slope in the strain, with the atoms' chemical potentials fixed. The relaxation volume is that energy's slope in the pressure, where 1 Å³ is 6.24 meV/GPa. It's the crystal's change of volume at a fixed number of sites. An atom's listed neighbours are only its nearest, and may leave out bonds that are over about a tenth longer. So these volumes and the series leave out the new site that a vacancy's atom may take elsewhere, which its formation volume and enthalpy would include. A charged defect's values depend on where its electrons go, and have the Fermi level tied to the valence band's top unless they name the conduction band. Where a strain splits either edge, dipoles and slopes take its mean, while the series takes the highest valence state and the lowest conduction one. Under biaxial strain the crystal is a film on the named plane with a free face, and under uniaxial stress a bar along the named direction with free sides, both by linear elasticity. Slopes are for the printed orientation under each equivalent plane or direction. The series takes at each sign the one that lowers the energy most, as if the defect could turn. Each charge is oriented and turned by itself, so the difference of two charges' printed slopes needn't be a level's. The values hold only for the printed form and its copies under the host's symmetry. Any form on an unlike site or along an unlike bond wasn't strained, though it can lie close in energy and have slopes of the other sign.", "notes": ["In this host relaxation volumes, and the slopes that follow from them, can depend on the supercell's size. In r²SCAN a larger supercell changed 5 of 14 tested states' relaxation volumes in this host by 12 to 26%.", "A charged state's volume from the pressure series' energies is rough in this host. A level that involves a strongly relaxed state can depend on the cell. ", "By the search it can also take the charge +2, at which it wasn't strained.", "All the methods share a supercell and k-point that needn't have the host's symmetry. Where an unpaired electron has nearly equal orbitals to choose from, that can pick one or turn the dipole."], "host_crystal": {"space_group": "P3_221", "a_b_c_Å": {"HSE06": [4.982, 4.982, 5.467], "DD-r²SCAN": [4.904, 4.904, 5.392], "r²SCAN": [4.919, 4.919, 5.416]}, "volume_per_atom_Å3": {"HSE06": 13.06, "DD-r²SCAN": 12.48, "r²SCAN": 12.61}, "bulk_modulus_GPa": {"HSE06": 32, "DD-r²SCAN": 36, "r²SCAN": 38}, "elastic_constants_in_HSE06_GPa": {"C11": 87, "C12": -3, "C13": 7, "C14": 20, "C24": -20, "C33": 94, "C44": 55, "C56": 20, "C66": 45}, "band_gap_eV": {"HSE06": 7.7, "DD-r²SCAN": 10.63, "r²SCAN": 6.61}, "gap_under_pressure_meV_per_GPa": {"HSE06": 105.0, "DD-r²SCAN": 129.0, "r²SCAN": 93.1, "G₀W₀": 77.2}, "dipole_to_add_per_unit_charge_for_the_conduction_band_in_HSE06_eV": [3.5, 3.5, 3.0, 0.0, 0.0, 0.0]}, "states": [{"charge": 0, "net_spin_μB": 0, "structure_in_HSE06": {"point_group_within_0.1_Å": "1", "in_words": "One Zr has 3 O at 1.91 to 1.93 Å, and lies 0.31 Å from a site of Si, which in the perfect crystal has 4 neighbours at a mean 1.61 Å. A site of O, which in the perfect crystal has 2 neighbours at a mean 1.61 Å, is empty, with 1 Zr at 1.34 Å and 1 Si at 1.53 Å from its middle. The host's other largest moves are O by 0.41 Å.", "nearest_atoms_Å": ["Zr -0.63 -0.03 -0.26", "Si 1.61 -0.34 1.37", "O -1.96 -0.62 0.98", "O -0.53 -1.39 -1.59", "O -1.26 1.56 -1.13"]}, "Bader_charges_and_volumes_in_HSE06": "Zr +2.50 e and 14.2 Å³; the perfect host's O -1.68 e and 18.2 Å³; the perfect host's Si +3.35 e and 2.7 Å³", "elastic_dipole_eV": {"HSE06": [3.0, 4.2, 3.6, -1.9, -2.0, -4.6], "DD-r²SCAN": [3.4, 3.9, 3.7, -2.3, -2.0, -4.5], "r²SCAN": [3.5, 3.6, 3.6, -2.0, -1.8, -4.0]}, "relaxation_volume_Å3": {"HSE06": 18.2, "DD-r²SCAN": 16.3, "r²SCAN": 14.9}, "slopes_of_the_formation_energy": {"meV_per_%_of_biaxial_strain": {"(0 0 1)": {"HSE06": -67, "DD-r²SCAN": -67, "r²SCAN": -62}}, "meV_per_%_of_strain_under_uniaxial_stress": {"[1 0 0]": {"HSE06": -33, "DD-r²SCAN": -36, "r²SCAN": -33}, "[1 1 0]": {"HSE06": 3, "DD-r²SCAN": 12, "r²SCAN": 12}, "[0 1 0]": {"HSE06": -66, "DD-r²SCAN": -63, "r²SCAN": -57}}}}, {"charge": -1, "net_spin_μB": 1, "structure_in_HSE06": {"point_group_within_0.04_Å": "1", "in_words": "One Zr has 3 O at 1.99 to 2.01 Å and 1 Si at 2.68 Å, and lies 0.35 Å from a site of Si, which in the perfect crystal has 4 neighbours at a mean 1.61 Å. A site of O, which in the perfect crystal has 2 neighbours at a mean 1.61 Å, is empty, with 1 Zr at 1.30 Å and 1 Si at 1.45 Å from its middle. The host's other largest moves are O by 0.51 Å, O by 0.33 Å and O by 0.31 Å. The largest moments, in μB, are 0.66 on Zr and 0.13 on Si.", "nearest_atoms_Å": ["Zr -0.61 -0.02 -0.24", "Si 1.54 -0.31 1.31", "O -1.19 1.63 -1.19", "O -1.96 -0.78 1.01", "O -0.74 -1.43 -1.66", "O -1.56 2.63 -3.57"]}, "Bader_charges_and_volumes_in_HSE06": "Zr +2.11 e and 16.8 Å³", "elastic_dipole_eV": {"HSE06": [2.9, 5.0, 3.7, -2.0, -1.5, -3.2], "DD-r²SCAN": [3.3, 5.0, 4.4, -2.8, -1.5, -3.2], "r²SCAN": [3.4, 4.9, 4.2, -2.6, -1.4, -2.8]}, "relaxation_volume_Å3": {"HSE06": 19.4, "DD-r²SCAN": 18.7, "r²SCAN": 17.5}, "relaxation_volume_with_the_Fermi_level_at_the_conduction_band_Å3": {"HSE06": 2.6, "DD-r²SCAN": -1.9, "r²SCAN": 2.6}, "slopes_of_the_formation_energy": {"meV_per_%_of_biaxial_strain": {"(0 0 1)": {"HSE06": -74, "DD-r²SCAN": -76, "r²SCAN": -73}}, "meV_per_%_of_strain_under_uniaxial_stress": {"[1 0 0]": {"HSE06": -32, "DD-r²SCAN": -35, "r²SCAN": -31}, "[1 1 0]": {"HSE06": -13, "DD-r²SCAN": -4, "r²SCAN": -6}, "[0 1 0]": {"HSE06": -61, "DD-r²SCAN": -58, "r²SCAN": -54}}}}], "levels": [{"transition": "(0/-1)", "above_the_valence_band_eV": {"HSE06": 6.74, "DD-r²SCAN": 8.45, "r²SCAN": 5.84}, "growth_of_its_distance_from_the_valence_band_meV_per_GPa": {"HSE06": 8, "DD-r²SCAN": 15, "r²SCAN": 16}, "growth_of_its_distance_from_the_conduction_band_meV_per_GPa": {"HSE06": 97, "DD-r²SCAN": 114, "r²SCAN": 77}}], "agreement_of_the_methods": "Each of the defect's volumes and slopes has 3 methods. Of the 13 that aren't close to zero, they differ on the sign of 1 (the volume of the charge -1 at the conduction band), and their range is a median 14% of the largest size. They agree on the order of the charges' volumes.", "series_in_HSE06": {"hydrostatic_pressure": {"volume_change_%": [-1.5, 0.0, 1.5], "pressure_GPa": [0.52, 0.0, -0.45], "band_gap_eV": [7.754, 7.702, 7.649], "charge_0": {"change_in_formation_energy_meV": [54, 0, -54], "mean_distance_from_Zr_to_its_3_nearest_O_Å": [1.913, 1.914, 1.914], "mean_distance_from_an_empty_site_of_O_to_its_neighbours_Å": [1.433, 1.431, 1.428]}, "charge_-1": {"change_in_formation_energy_meV": [59, 0, -62], "mean_distance_from_Zr_to_its_3_nearest_O_Å": [1.994, 1.994, 1.994], "mean_distance_from_an_empty_site_of_O_to_its_neighbours_Å": [1.379, 1.376, 1.371]}, "(0/-1)_above_the_valence_band_eV": [6.743, 6.738, 6.731]}, "biaxial_strain_on_(0 0 1)": {"strain_%": [-2.0, -1.0, 0.0, 1.0, 2.0], "stress_GPa": [-1.82, -0.88, 0.0, 0.78, 1.53], "volume_change_per_unit_strain": 1.85, "band_gap_eV": [7.834, 7.768, 7.702, 7.633, 7.55], "rise_of_the_valence_top_beyond_its_mean_slope_meV": [-1, -1, 0, 4, 21], "charge_0": {"change_in_formation_energy_meV": [126, 65, 0, -69, -140], "mean_distance_from_Zr_to_its_3_nearest_O_Å": [1.914, 1.914, 1.914, 1.914, 1.914], "mean_distance_from_an_empty_site_of_O_to_its_neighbours_Å": [1.441, 1.436, 1.431, 1.426, 1.422]}, "charge_-1": {"change_in_formation_energy_meV": [138, 72, 0, -84, -203], "mean_distance_from_Zr_to_its_3_nearest_O_Å": [1.995, 1.994, 1.994, 1.992, 1.988], "mean_distance_from_an_empty_site_of_O_to_its_neighbours_Å": [1.396, 1.385, 1.376, 1.367, 1.366]}, "(0/-1)_above_the_valence_band_eV": [6.749, 6.744, 6.738, 6.723, 6.675]}, "uniaxial_stress_along_[1 0 0]_unless_another_is_named": {"strain_%": [-1.0, 0.0, 1.0], "stress_GPa": [-0.8, 0.0, 0.8], "volume_change_per_unit_strain": 0.89, "band_gap_eV": [7.733, 7.702, 7.657], "rise_of_the_valence_top_beyond_its_mean_slope_meV": [0, 0, 13], "charge_0": {"direction": ["[1 1 0]", null, "[0 1 0]"], "change_in_formation_energy_meV": [-4, 0, -71], "mean_distance_from_Zr_to_its_3_nearest_O_Å": [1.914, 1.914, 1.914], "mean_distance_from_an_empty_site_of_O_to_its_neighbours_Å": [1.432, 1.431, 1.428]}, "charge_-1": {"direction": ["[1 1 0]", null, "[0 1 0]"], "change_in_formation_energy_meV": [13, 0, -80], "mean_distance_from_Zr_to_its_3_nearest_O_Å": [1.995, 1.994, 1.993], "mean_distance_from_an_empty_site_of_O_to_its_neighbours_Å": [1.377, 1.376, 1.371]}, "(0/-1)_above_the_valence_band_eV": [6.755, 6.738, 6.729]}}, "run_times": ["HSE06 relaxation and search for lower states of the perfect supercell, in the DFT code (144 atoms): 24 s on one H200.", "HSE06 relaxation and search for lower states, in the DFT code, 2 runs (143 atoms): 24 to 45 s each on one H100.", "HSE06 relaxations and searches for lower states under strain of the perfect supercell, in the DFT code, 2 runs (144 atoms): 36 to 37 s each on one H100.", "HSE06 relaxations and searches for lower states under strain of the perfect supercell, in the DFT code, 2 runs (144 atoms): 38 to 68 s each on one H200.", "HSE06 relaxations and searches for lower states under strain, in the DFT code, 2 runs (143 atoms): 146 to 208 s each on one H100.", "DD-r²SCAN relaxation and search for lower states of the perfect supercell, in the DFT code (144 atoms): 47 s on one H200.", "DD-r²SCAN relaxation and search for lower states, in the DFT code, 2 runs (143 atoms): 39 to 58 s each on one H100.", "r²SCAN relaxation and search for lower states of the perfect supercell, in the DFT code (144 atoms): 97 s on 8 vCPUs (AMD EPYC).", "r²SCAN relaxation and search for lower states, in the DFT code, 2 runs (143 atoms): 235 to 267 s each on 8 vCPUs (AMD EPYC 9755)."]}